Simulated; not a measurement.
{"property": "energy of slip along a plane", "host": "AlN", "host_structure": "wurtzite", "slip": "slip by 1/3[-1 2 -1 0] on (1 0 -1 0), between its closer planes", "series": ["The slip by 1/3[-1 2 -1 0] on (1 0 -1 0), between its closer planes in wurtzite crystals", "Slip in wurtzite AlN"], "definition": "It's the generalised stacking-fault energy: the excess over the perfect crystal, for each unit of area, as the crystal above a plane slips on that below. Its highest value is the unstable fault energy, and isn't a dislocation's Peierls barrier. On the straight path the atoms and the cell relax only along the normal. Its second half mirrors its first. On the free path they also relax sideways, at right angles to the vector. No atom relaxes along the vector, and the plane keeps its smallest cell, so a lower route may exist. Where the plane has unlike gaps between its layers of atoms, the curve is for one of them, which the structure shows.", "method": "r²SCAN, with plane waves and PAW, in a leaning periodic cell of 32 atoms with no vacuum, and one slip plane in its 22 Å. The learned potential PET-MAD mapped 121 shifts, up to 1.1 Å to either side of the straight path. Its lowest route gave the free path's starts. The plane waves faded out smoothly about a cutoff of 510 eV, with Gaussian smearing of 0.05 eV, and energies are taken to zero width. It was relaxed on 9×6×1 (generalised) k-points, and its energy is on 15×9×1 (generalised). The DFT code's search for lower electronic states ran on each final structure, and included magnetic ones. HSE06, PBEsol and LDA repeated the highest points as single points on r²SCAN's structures, at 480, 480 and 480 eV. The structures were scaled by 1.002 for PBEsol and 0.994 for LDA, which brings the pure host to that functional's own volume. HSE06 took the coarser mesh, and its energies add r²SCAN's change from that to the finer one. There is no spin–orbit coupling, and no vibration or temperature. Neighbours are listed out to 2.30 Å, or to 1.22 times the nearest one's distance if that is more.", "known_errors": "The energy of slip hasn't been checked against measurements. Cells half as long again moved six curves' tops by 0.3% on average. A search on a wider grid, with about four times the points, found no lower unbroken path for any of 20 curves drawn at random.", "geometry_r2SCAN": {"vector_in_the_printed_cells_ang": [-3.107, 0.0, 0.0], "its_length_ang": 3.107, "gap_between_the_atomic_planes_ang": 0.897}, "straight_path": {"highest_energy_mJ_per_m2": {"r2SCAN": 4248, "HSE06": 4291, "PBEsol": 4043, "LDA": 4239}, "agreement": "The methods agree on the sign. They span 248, or 6% of their mean size.", "its_share_of_the_vector": 0.5, "steepest_slope_r2SCAN_GPa": 56.06, "curve_r2SCAN": {"share_of_the_vector": [0.083, 0.167, 0.25, 0.333, 0.417, 0.5], "energy_mJ_per_m2": [838, 2243, 3260, 3856, 4157, 4248], "restoring_stress_GPa": [53.94, 48.62, 30.36, 16.57, 7.23, 0.0], "expansion_along_the_normal_ang": [0.11, 0.3, 0.46, 0.57, 0.64, 0.66], "gap_on_the_mesh_eV": [4.94, 3.92, 2.96, 2.19, 1.71, 1.55], "shortest_distance_across_the_plane_ang": ["N–Al 1.76", "Al–N 1.73", "N–Al 1.73", "Al–N 1.73", "Al–N 1.74", "Al–N 1.74"]}, "at_the_highest_point_r2SCAN": {"on_the_coarser_mesh_mJ_per_m2": 4248, "nearest_inequivalent_atoms": [{"element": "Al", "height_ang": -2.53, "neighbours_ang": "1 N at 1.807, 1 N at 1.900, 2 N at 1.906", "bader_charge_e": 2.51}, {"element": "N", "height_ang": -2.53, "neighbours_ang": "1 Al at 1.843, 3 Al at 1.900", "bader_charge_e": -2.52}, {"element": "N", "height_ang": -0.82, "neighbours_ang": "1 Al at 1.739, 1 Al at 1.807, 1 Al at 1.900", "bader_charge_e": -2.4}, {"element": "Al", "height_ang": -0.78, "neighbours_ang": "1 N at 1.739, 1 N at 1.843, 1 N at 1.900", "bader_charge_e": 2.4}, {"element": "N", "height_ang": 0.86, "neighbours_ang": "1 Al at 1.739, 1 Al at 1.807, 1 Al at 1.900", "bader_charge_e": -2.4}, {"element": "N", "height_ang": 2.56, "neighbours_ang": "1 Al at 1.843, 3 Al at 1.900", "bader_charge_e": -2.52}], "cell_ang": [[3.107, 0.0, 0.0], [0.0, 4.979, 0.0], [-1.554, 0.0, 22.185]], "atoms_ang": ["Al 0.000 2.501 0.486", "N 0.000 0.601 0.490", "Al 0.000 0.011 2.283", "N 0.000 3.090 2.279", "Al 1.554 2.501 3.177", "N 1.554 0.601 3.183", "Al 1.554 0.011 4.976", "N 1.554 3.090 4.968", "Al 0.000 2.501 5.871", "N 0.000 0.601 5.881", "Al 0.000 0.011 7.666", "N 0.000 3.090 7.652", "Al 1.554 2.501 8.586", "N 1.554 0.601 8.587", "Al 1.554 0.011 10.334", "N 1.554 3.090 10.294", "Al 1.554 2.501 11.930", "N 1.554 0.601 11.969", "Al 1.554 0.011 13.678", "N 1.554 3.090 13.677", "Al 0.000 2.501 14.597", "N 0.000 0.601 14.612", "Al 0.000 0.011 16.393", "N 0.000 3.090 16.383", "Al 1.554 2.501 17.288", "N 1.554 0.601 17.296", "Al 1.554 0.011 19.086", "N 1.554 3.090 19.081", "Al 0.000 2.501 19.980", "N 0.000 0.601 19.985", "Al 0.000 0.011 21.777", "N 0.000 3.090 21.774"]}}, "free_path": {"highest_energy_mJ_per_m2": {"r2SCAN": 3831, "HSE06": 3858, "PBEsol": 3684, "LDA": 3872}, "agreement": "The methods agree on the sign. They span 188, or 5% of their mean size.", "its_share_of_the_vector": 0.5, "curve_r2SCAN": {"share_of_the_vector": [0.083, 0.167, 0.25, 0.333, 0.417, 0.5, 0.583, 0.667, 0.75, 0.833, 0.917], "energy_mJ_per_m2": [810, 2096, 2996, 3506, 3757, 3831, 3757, 3506, 2996, 2096, 810], "restoring_stress_GPa": [50.71, 43.6, 26.4, 13.94, 5.93, 0.0, -5.93, -13.94, -26.4, -43.6, -50.71], "expansion_along_the_normal_ang": [0.09, 0.25, 0.4, 0.5, 0.56, 0.57, 0.56, 0.5, 0.4, 0.25, 0.09], "move_to_the_side_ang": [0.0, 0.0, 0.0, 0.0, 0.0, 0.0, 0.0, 0.0, 0.0, 0.0, 0.0], "gap_on_the_mesh_eV": [4.98, 4.11, 3.25, 2.57, 2.15, 2.02, 2.15, 2.57, 3.25, 4.11, 4.98], "shortest_distance_across_the_plane_ang": ["Al–N 1.76", "Al–N 1.74", "Al–N 1.74", "N–Al 1.75", "N–Al 1.75", "N–Al 1.75", "N–Al 1.75", "N–Al 1.75", "N–Al 1.74", "Al–N 1.74", "Al–N 1.76"]}, "at_the_highest_point_r2SCAN": {"on_the_coarser_mesh_mJ_per_m2": 3831, "nearest_inequivalent_atoms": [{"element": "Al", "height_ang": -3.4, "neighbours_ang": "2 N at 1.887, 2 N at 1.909", "bader_charge_e": 2.5}, {"element": "Al", "height_ang": -2.49, "neighbours_ang": "1 N at 1.813, 3 N at 1.901", "bader_charge_e": 2.51}, {"element": "N", "height_ang": -2.48, "neighbours_ang": "1 Al at 1.854, 1 Al at 1.900, 2 Al at 1.909", "bader_charge_e": -2.51}, {"element": "N", "height_ang": -0.79, "neighbours_ang": "2 Al at 1.752, 1 Al at 1.813", "bader_charge_e": -2.42}, {"element": "Al", "height_ang": -0.76, "neighbours_ang": "2 N at 1.752, 1 N at 1.854", "bader_charge_e": 2.42}, {"element": "N", "height_ang": 0.83, "neighbours_ang": "2 Al at 1.751, 1 Al at 1.813", "bader_charge_e": -2.42}], "cell_ang": [[3.107, 0.0, 0.0], [0.0, 4.979, 0.0], [-1.554, 0.001, 22.101]], "atoms_ang": ["Al 0.000 2.501 0.534", "N 0.000 0.601 0.537", "Al 0.000 0.012 2.331", "N 0.000 3.091 2.327", "Al 1.554 2.502 3.224", "N 1.554 0.601 3.230", "Al 1.554 0.011 5.024", "N 1.554 3.091 5.015", "Al 0.000 2.505 5.917", "N 0.000 0.602 5.929", "Al 0.000 0.003 7.716", "N 0.000 3.093 7.697", "Al 1.554 2.520 8.632", "N 1.554 0.620 8.638", "Al 1.554 -0.064 10.361", "N 1.554 3.163 10.327", "Al 1.554 2.426 11.914", "N 1.554 0.674 11.948", "Al 1.554 0.030 13.643", "N 1.554 3.109 13.637", "Al 0.000 2.493 14.559", "N 0.000 0.604 14.578", "Al 0.000 0.016 16.358", "N 0.000 3.092 16.346", "Al 1.554 2.501 17.251", "N 1.554 0.602 17.260", "Al 1.554 0.013 19.051", "N 1.554 3.092 19.045", "Al 0.000 2.502 19.944", "N 0.000 0.602 19.948", "Al 0.000 0.013 21.741", "N 0.000 3.092 21.738"]}}, "perfect_crystal_r2SCAN": {"space_group": "P6_3mc (186)", "unstrained_cell_to_which_the_indices_refer": {"a_ang": 3.107, "b_ang": 3.107, "c_ang": 4.979, "alpha": 90.0, "beta": 90.0, "gamma": 120.0}, "bulk_modulus_at_fixed_shape_and_sites_GPa": 211, "unstrained_gap_eV": 4.91, "atoms": [{"element": "Al", "neighbours_ang": "3 N at 1.888, 1 N at 1.900", "bader_charge_e": 2.5}, {"element": "N", "neighbours_ang": "3 Al at 1.888, 1 Al at 1.900", "bader_charge_e": -2.5}]}, "run_times": ["r²SCAN relaxation of the perfect crystal, in the DFT code (4 atoms): 10 s on 8 vCPUs (AMD EPYC).", "a search of paths of slip on the learned potential PET-MAD (20 atoms): 34 s on 16 vCPUs (AMD EPYC).", "r²SCAN single points of the perfect crystal, in the DFT code (32 atoms): 38 s on 8 vCPUs (AMD EPYC).", "r²SCAN relaxations and single points along a slip, in the DFT code, 17 runs (32 atoms): 76 to 653 s each on 16 vCPUs (AMD EPYC, Intel Xeon, Intel Xeon 6975P-C).", "HSE06 single points on r²SCAN's structures, in the DFT code (32 atoms): 735 s on 16 vCPUs (Intel Xeon).", "PBEsol search for the perfect crystal's volume, in the DFT code (4 atoms): 4 s on 8 vCPUs (AMD EPYC).", "PBEsol single points on r²SCAN's structures, in the DFT code (32 atoms): 181 s on 16 vCPUs (Intel Xeon).", "LDA search for the perfect crystal's volume, in the DFT code (4 atoms): 4 s on 8 vCPUs (AMD EPYC).", "LDA single points on r²SCAN's structures, in the DFT code (32 atoms): 82 s on 16 vCPUs (Intel Xeon 6975P-C)."]}